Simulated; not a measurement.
{"reaction": "SiH2Cl2 + Cl → SiHCl2 + HCl", "what": "Abstraction in the gas: Cl takes H from Si.", "about": "One reaction of two uncharged molecules in the gas. The first is a precursor for atomic layer or chemical vapour deposition, a fragment of one or the product of its earlier exchanges, and the other a co-reactant, etchant, by-product or radical that it may meet. Such reactions run where doses overlap, and are only analogues of those on a surface. The reaction was listed by rule, so the same pair may react faster in another way, and its molecules may never have been made. Each is taken as a monomer, though some, such as BH3 and many of Al's, dimerise. Formulas show which atoms are joined, and no multiple bonds.", "method": {"program": "PySCF 2.15.1, in Gaussian basis sets with density fitting. Elements beyond Kr have scalar-relativistic core potentials, and lighter ones no relativity.", "search": "The learned potential OrbMol-v2 searched each molecule's shapes, conformers and spins. It sought the path from random guesses with the bonds half made, and by drawing the free molecules together, and followed each saddle down on both sides. Isomers of one complex are taken to interconvert freely.", "structures": "The lowest few forms of each molecule and the lowest path's saddles were relaxed in ωB97X-D3(BJ), in def2-TZVP with def2-SVP on C and H. So were that path's intermediates, and the reactants' complex and the deepest one where the potential binds them by over 34 kJ/mol, in one whole spin. That functional also gave the harmonic vibrations (by finite differences), the dipoles, the Mayer bond orders and the Hirshfeld charges, whose free atoms are spherical, spin-restricted Hartree–Fock ones.", "energies": "Single points on those structures in def2-TZVPD, with no counterpoise correction. ωB97M-V is the main method, and each molecule has the spin that is lowest in it. Open shells are unrestricted, and so is a singlet saddle, pair's complex or molecule with a partly filled d shell, where ωB97X-D3(BJ) finds that lower. Those states were tested for stability only in that functional, from which the others start. The d⁰ molecules of Cr, Ru and Os were tested too, unless a doubt says otherwise, but are taken as open shells only where all four functionals prefer that by 8 kJ/mol or more, since exact exchange favours it. Other singlet molecules are restricted and untested. r²SCAN has no exact exchange, and usually puts barriers too low. Spin–orbit coupling is left out, but for the levels of free O, OH and halogen atoms, which are from separate first-order PBE0 runs in our DFT code.", "CCSD(T)": "On restricted Hartree–Fock orbitals with a frozen core, in def2-TZVPP, plus MP2's change on going to def2-QZVPP. It isn't extrapolated to a complete basis. Transition metals' outer s and p shells, and the d shells of Ga to Br and In to I, are correlated in these valence bases with no counterpoise correction, which overbinds their saddles and complexes (by up to 26 kJ/mol, or 39%, in a few tests in MP2).", "thermal_terms": "Ideal gases at 1 bar, of rigid rotors with unscaled harmonic vibrations, each in one conformer. The entropy of modes under about 100 cm⁻¹ is damped by Grimme's formula. All the methods share these terms.", "rates": "Transition-state theory from the free reactants over each saddle, with Eckart's tunnelling. That is in series with their meeting, as hard spheres 5 Å across, and with the products' parting, by detailed balance with such a meeting (or for a single product, with its falling apart at kT/h). They're forward rates, in the limit of high pressure, with any complex in a steady state. An error of 10 kJ/mol changes one eightfold at 300 °C. The shared entropies' error can be tenfold too, and isn't in the spread."}, "known_errors": ["Against measurements on small molecules, ωB97M-V missed three of our five marks. Its reaction enthalpies are off by 7 kJ/mol on average (8%) in 27 cases with no transition metal, which passed, and by 20 (24%) in 14 with one, which missed. Its 16 rates of abstraction are off threefold on average, which passed. Its 12 other rates are off twentyfold, and their changes between like cases by 106%, which missed. The worst are its only two of transition metals: Ti(NMe2)4 with NH3 is ten million times too slow, for no known reason, and Fe(CO)4 with H2, which changes spin, 20,000 times too fast. Its 20 activation energies are off by 7 kJ/mol (42%), which missed. In that order CCSD(T), which lacks that Ti case, is off by 6%, 16%, elevenfold, eightfold and 21%. Four more cases have no calculated rate. Nearly all the rates are of silanes and germanes, and none is of Mo, W, Ru, Rh or Ir, nor of an exchange between centres, a silylation, an addition to an oxo or a transfer of O.", "In 47 random cases with a rate, most of them small, a separate search from other random starts gave one over ten times higher in 1 (2%), by 300,000 times, and over ten times lower in 2.", "DFT refines only the potential's lowest saddle for a stage, unless that fails. "], "molecules": {"SiH2Cl2": {"spin": "singlet", "reacting_bonds": ["Si–H 1.47 Å, order 0.94"], "charges_e": ["Si +0.35"], "dipole_D": 1.23, "symmetry_number": 2}, "Cl": {"spin": "doublet", "dipole_D": 0.0, "symmetry_number": 1}, "SiHCl2": {"spin": "doublet", "dipole_D": 1.08, "symmetry_number": 1}, "HCl": {"spin": "singlet", "reacting_bonds": ["Cl–H 1.28 Å, order 0.99"], "charges_e": ["Cl -0.13"], "dipole_D": 1.26, "symmetry_number": 1}}, "reaction_enthalpy_at_298_K_kJ_mol": {"ωB97M-V": -45.3, "PW6B95-D3(BJ)": -53.4, "PBE0-D3(BJ)": -59.3, "r²SCAN-D4": -63.9, "CCSD(T)": -41.3, "range": "22.6 kJ/mol, 43% of their mean size", "signs": "agree"}, "of_which_zero_point_kJ_mol": -7.1, "reaction_entropy_at_298_K_J_mol_K": 31.4, "ωB97M-V_reaction_free_energy_at_1_bar_kJ_mol": {"100 °C": -57.1, "200 °C": -60.2, "300 °C": -63.3, "400 °C": -66.3}, "paths": [{"whole_spin": "doublet", "tries": 248, "path": "The lowest that one search found. A lower one may exist.", "another_search": "Those tries were in two searches, and the other's path is 1.9 powers of ten slower at 300 °C in ωB97M-V.", "stages": [{"no_barrier": "On the potential the free reactants can fall together into the products' complex with no barrier. ωB97X-D3(BJ) single points at 19 places on that approach, from +0 to -44 kJ/mol over those molecules in their lowest spins, show none over 4 kJ/mol, though one between two of them wouldn't show, and that functional and basis tend to bind more than ωB97M-V does."}]}], "rates": {"caution": "Some of these results are doubtful; see the notes after them.", "no_saddle": "The methods enter only by the reaction's free energy, so their agreement says nothing of the rate's error.", "°C": [100, 200, 300, 400], "log10_rate_constant_cm3_per_molecule_and_s": {"hard spheres": [-9.4, -9.3, -9.3, -9.2]}, "ωB97M-V_log10_chance_per_collision": [0.0, 0.0, 0.0, 0.0], "ωB97M-V_limited_at_300_°C_by": "the reactants' meeting, so this is only a ceiling, and the need to line up can make the real rate far lower", "notes_on_the_results": {"caution": ["The other search's path has a saddle, whose enthalpy in ωB97M-V is -3 kJ/mol over the free reactants, and gives a log10 rate constant of -11.2 at 300 °C. The path here may go through as narrow a pass, whose entropy its ceiling leaves out, so the real rate may be as low as that."]}}, "doubts": ["Some of these results are doubtful; see the notes after them."], "notes_on_the_results": {"doubts": ["The other search's path has a saddle, whose enthalpy in ωB97M-V is -3 kJ/mol over the free reactants, and gives a log10 rate constant of -11.2 at 300 °C. The path here may go through as narrow a pass, whose entropy its ceiling leaves out, so the real rate may be as low as that."]}, "run_times": ["search over shapes, conformers and spins, with the learned potential OrbMol-v2, 3 runs (2 to 5 atoms): 10 to 14 s each on 4 vCPUs (AMD EPYC, Intel Xeon).", "ωB97X-D3(BJ) relaxations and vibrations, and single points in four functionals, in PySCF, 4 runs (1 to 5 atoms): 4 to 81 s each on 4 vCPUs (AMD EPYC).", "search for a reaction's path, with the learned potential OrbMol-v2, 2 runs (6 atoms): 130 to 187 s each on 16 vCPUs (AMD EPYC).", "ωB97X-D3(BJ) saddle search and vibrations, and single points in four functionals, in PySCF (6 atoms): 1,348 s on 8 vCPUs (AMD EPYC).", "CCSD(T) in a triple-zeta basis, and MP2 in that and a quadruple-zeta one, in PySCF (6 atoms): 538 s on 8 vCPUs (AMD EPYC).", "ωB97X-D3(BJ) single points along a path, in PySCF (6 atoms): 492 s on 8 vCPUs (Intel Xeon).", "CCSD(T) in a triple-zeta basis, and MP2 in that and a quadruple-zeta one, in PySCF, 4 runs (1 to 5 atoms): 4 to 118 s each on 4 vCPUs (AMD EPYC)."]}